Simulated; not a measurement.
{"formula": "TlTh2(PO4)3", "space_group": "C2/c", "property": "Bader charges", "method": {"name": "r²SCAN, with Bader's analysis of the density", "program": "our DFT code", "known_error": "In our tests on over 100 crystals, our DFT code's and VASP's mean charges of an element differed by 0.01 e in the median, and by about 0.3 e at most, in perchlorates, where our DFT code's match a calculation with all the electrons."}, "notes": ["A Bader charge is not an oxidation state: in a salt it's usually smaller, and in an alloy it also counts how the atoms share the space.", "Our own script averages the atoms' charges, and gives any maximum of the density on a bond between two like atoms of a non-metal or metalloid to those atoms.", "The values leave out spin–orbit coupling.", "The remaining notes are on the crystal's structure and ground state.", "The gap in r²SCAN is typically 20 to 30% too narrow, by our tests.", "With spin–orbit coupling a gap in r²SCAN is usually too narrow, so it needn't be nearer the real one than the gap without."], "structure": {"cell": {"a": 17.81, "b": 6.909, "c": 8.179, "beta": 102.3}, "sites": [["Tl", "4e", 0, 0.0908, 0.25], ["Th", "8f", 0.1543, 0.4071, 0.0333], ["P", "4e", 0, 0.5924, 0.25], ["P", "8f", 0.1914, 0.0898, 0.6831], ["O", "8f", 0.0264, 0.2875, 0.9096], ["O", "8f", 0.0716, 0.467, 0.2442], ["O", "8f", 0.1444, 0.0957, 0.1524], ["O", "8f", 0.1548, 0.2551, 0.5714], ["O", "8f", 0.2034, 0.1512, 0.8706], ["O", "8f", 0.2241, 0.4498, 0.3299]], "relaxed_in": "r²SCAN", "starting_structure": "a guess, made by putting other elements into another crystal's structure, and relaxing or resizing it with learned potentials"}, "values": {"mean_charges_e": {"Tl": 0.86, "Th": 2.95, "P": 3.87, "O": -1.53}, "mean_basin_volumes_Å3": {"Tl": 28.8, "Th": 16.9, "P": 2.8, "O": 14.6}}, "ground_state": {"method": "r²SCAN", "program": "our DFT code", "energy_above_hull_meV_per_atom": 0, "magnetic_order": "none"}, "run_times": {"this_property": ["Our DFT code, r²SCAN single point with Bader charges (36 atoms, 100 k-points): 54 s on 16 vCPUs (Intel Xeon)."]}}